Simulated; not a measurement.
{"formula": "IrPdP", "space_group": "P4/nmm", "property": "orbital make-up of the electronic states", "method": {"name": "r²SCAN, with Löwdin's projections of the states", "program": "our DFT code", "known_error": "In our tests on 61 crystals, our DFT code and VASP agreed within 0.05 eV on a centre and 1 point on a share nine times in ten, but another choice of orbitals often changes a share by 10 to 60% of itself, and typically moves a centre by 0.1 eV, or by 0.3 for an early metal's d and 0.7 for a metal's p."}, "notes": ["Our DFT code projects the states on free atoms' orbitals, made orthogonal by Löwdin's method, and our own script averages over energy, so counts and shares are approximate.", "A shell's centre is the mean energy of the middle 80% of its filled states, over all its element's atoms, and its marks are the means around their 10% and 90% points. Its count includes its share of the bonds, so a formally empty shell has one too.", "Energies are from the Fermi level, and states are counted down to −12 eV, or −17 for P 3p. A shell may have gaps between its marks, so its centre is a mean and needn't be a level. Weight in a distant band can pull a mark far out, and the centre too.", "Densities of states are of both spins, and are converged to about 5%, except beside narrow peaks and in dips. Those at the Fermi level are averaged over about 0.1 eV, so beside a steep edge they take in its tail.", "The rest of the states lies in shells that aren't named, such as most elements' outer s, or in no orbital, as between the atoms. Most metals' empty p shells aren't projected on, so their neighbours' counts and shares take in part of that weight.", "These states are calculated without spin–orbit coupling, which would split Ir 5d."], "structure": {"origin_choice": 2, "cell": {"a": 3.871, "c": 5.939}, "sites": [["Ir", "2a", 0.75, 0.25, 0], ["Pd", "2c", 0.25, 0.25, 0.3957], ["P", "2c", 0.25, 0.25, 0.7724]], "relaxed_in": "r²SCAN", "starting_structure": "a guess, made by putting other elements into another crystal's structure, and relaxing or resizing it with learned potentials"}, "values": {"filled_shells": {"Ir 5d": {"electrons_per_atom": 7.9, "centre_eV": -4.23, "lower_mark_eV": -7.3, "upper_mark_eV": -1.6}, "Pd 4d": {"electrons_per_atom": 9.3, "centre_eV": -3.14, "lower_mark_eV": -5.4, "upper_mark_eV": -1.5}, "P 3p": {"electrons_per_atom": 3.4, "centre_eV": -6.22, "lower_mark_eV": -8.2, "upper_mark_eV": -2.4}}, "states_at_the_fermi_level_per_eV_per_atom": 0.16, "mean_states_per_eV_per_atom_in_ranges_from_the_fermi_level": {"−1.5 to 0 eV": 0.4, "−0.3 to 0 eV": 0.14, "0 to 0.3 eV": 0.14, "0 to 1.5 eV": 0.45}, "shares_at_the_fermi_level_percent": {"Pd 4d": 40, "P 3p": 25, "Ir 5d": 19, "the rest": 17}, "states_at_the_fermi_level_per_eV_per_atom_of_its_element": {"Ir 5d": 0.09, "Pd 4d": 0.19, "P 3p": 0.12}}, "ground_state": {"method": "r²SCAN", "program": "our DFT code", "energy_above_hull_meV_per_atom": 18, "magnetic_order": "none"}, "notes_on_the_results": {"notes": ["Within 1.5 eV of the Fermi level the density of states, per eV and atom and averaged over about 0.1 eV, is highest (0.94) at +1.00 eV. Within 1.5 eV of the Fermi level it is lowest (0.12) at −0.20 eV."]}, "run_times": {"this_property": ["Our DFT code, r²SCAN single point with density of states (6 atoms, 486 k-points, 3,179-point k-mesh for the density of states): 27 s on 4 vCPUs (AMD EPYC)."]}}